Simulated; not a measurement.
{"formula": "LaCuAl4Ge2", "space_group": "R-3m", "property": "Bader charges", "method": {"name": "r²SCAN, with Bader's analysis of the density", "program": "our DFT code", "known_error": "In our tests on over 100 crystals, our DFT code's and VASP's mean charges of an element differed by 0.01 e in the median, and by about 0.3 e at most, in perchlorates, where our DFT code's match a calculation with all the electrons."}, "notes": ["Sites are numbered by element in the order of the structure's list, and are given only where an element's atoms differ by 0.05 e or more.", "A Bader charge is not an oxidation state: in a salt it's usually smaller, and in an alloy it also counts how the atoms share the space.", "Our own script averages the atoms' charges, and gives any maximum of the density on a bond between two like atoms of a non-metal or metalloid to those atoms.", "Electrons between the atoms, as in an electride, count as an atom's unless the density has a maximum there."], "structure": {"cell": {"a": 4.164, "c": 31.651}, "sites": [["La", "3a", 0, 0, 0], ["Cu", "3b", 0, 0, 0.5], ["Al", "6c", 0, 0, 0.1888], ["Al", "6c", 0, 0, 0.4226], ["Ge", "6c", 0, 0, 0.2724]], "relaxed_in": "r²SCAN", "starting_structure": "a guess, made by putting other elements into another crystal's structure, and relaxing or resizing it with learned potentials"}, "values": {"mean_charges_e": {"La": 1.47, "Cu": -3.23, "Al": 1.61, "Ge": -2.34}, "charges_of_unlike_sites_e": {"Al1": 1.53, "Al2": 1.68}, "mean_basin_volumes_Å3": {"La": 23.2, "Cu": 29.6, "Al": 9.5, "Ge": 33.7}}, "ground_state": {"method": "r²SCAN", "program": "our DFT code", "energy_above_hull_meV_per_atom": 0, "magnetic_order": "none"}, "run_times": {"this_property": ["Our DFT code, r²SCAN single point with Bader charges (8 atoms, 722 k-points): 26 s on 4 vCPUs (AMD EPYC)."]}}